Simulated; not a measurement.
{"reaction": "CuCl + Si2Cl6 → Cu(SiCl3) + SiCl4", "what": "Silylation in the gas: Cl on Cu changes places with SiCl3 on the Si of Si2Cl6.", "about": "One reaction of two uncharged molecules in the gas. The first is a precursor for atomic layer or chemical vapour deposition, a fragment of one or the product of its earlier exchanges, and the other a co-reactant, etchant, by-product or radical that it may meet. Such reactions run where doses overlap, and are only analogues of those on a surface. The reaction was listed by rule, so the same pair may react faster in another way, and its molecules may never have been made. Each is taken as a monomer, though some, such as BH3 and many of Al's, dimerise. Formulas show which atoms are joined, and no multiple bonds.", "method": {"program": "PySCF 2.15.1, in Gaussian basis sets with density fitting. Elements beyond Kr have scalar-relativistic core potentials, and lighter ones no relativity.", "search": "The learned potential OrbMol-v2 searched each molecule's shapes, conformers and spins. It sought the path from random guesses with the bonds half made, and by drawing the free molecules together, and followed each saddle down on both sides. Isomers of one complex are taken to interconvert freely.", "structures": "The lowest few forms of each molecule and the lowest path's saddles were relaxed in ωB97X-D3(BJ), in def2-TZVP with def2-SVP on C and H. So were that path's intermediates, and the reactants' complex and the deepest one where the potential binds them by over 34 kJ/mol, in one whole spin. That functional also gave the harmonic vibrations (by finite differences), the dipoles, the Mayer bond orders and the Hirshfeld charges, whose free atoms are spherical, spin-restricted Hartree–Fock ones.", "energies": "Single points on those structures in def2-TZVPD, with no counterpoise correction. ωB97M-V is the main method, and each molecule has the spin that is lowest in it. Open shells are unrestricted, and so is a singlet saddle, pair's complex or molecule with a partly filled d shell, where ωB97X-D3(BJ) finds that lower. Those states were tested for stability only in that functional, from which the others start. The d⁰ molecules of Cr, Ru and Os were tested too, unless a doubt says otherwise, but are taken as open shells only where all four functionals prefer that by 8 kJ/mol or more, since exact exchange favours it. Other singlet molecules are restricted and untested. r²SCAN has no exact exchange, and usually puts barriers too low. Spin–orbit coupling is left out, but for the levels of free O, OH and halogen atoms, which are from separate first-order PBE0 runs in our DFT code.", "CCSD(T)": "On restricted Hartree–Fock orbitals with a frozen core, in def2-TZVPP, plus MP2's change on going to def2-QZVPP. It isn't extrapolated to a complete basis. Transition metals' outer s and p shells, and the d shells of Ga to Br and In to I, are correlated in these valence bases with no counterpoise correction, which overbinds their saddles and complexes (by up to 26 kJ/mol, or 39%, in a few tests in MP2).", "thermal_terms": "Ideal gases at 1 bar, of rigid rotors with unscaled harmonic vibrations, each in one conformer. The entropy of modes under about 100 cm⁻¹ is damped by Grimme's formula. All the methods share these terms.", "rates": "Transition-state theory from the free reactants over each saddle, with Eckart's tunnelling. That is in series with their meeting, as hard spheres 5 Å across, and with the products' parting, by detailed balance with such a meeting (or for a single product, with its falling apart at kT/h). They're forward rates, in the limit of high pressure, with any complex in a steady state. An error of 10 kJ/mol changes one eightfold at 300 °C. The shared entropies' error can be tenfold too, and isn't in the spread."}, "known_errors": ["Against measurements on small molecules, ωB97M-V missed three of our five marks. Its reaction enthalpies are off by 7 kJ/mol on average (8%) in 27 cases with no transition metal, which passed, and by 20 (24%) in 14 with one, which missed. Its 16 rates of abstraction are off threefold on average, which passed. Its 12 other rates are off twentyfold, and their changes between like cases by 106%, which missed. The worst are its only two of transition metals: Ti(NMe2)4 with NH3 is ten million times too slow, for no known reason, and Fe(CO)4 with H2, which changes spin, 20,000 times too fast. Its 20 activation energies are off by 7 kJ/mol (42%), which missed. In that order CCSD(T), which lacks that Ti case, is off by 6%, 16%, elevenfold, eightfold and 21%. Four more cases have no calculated rate. Nearly all the rates are of silanes and germanes, and none is of Mo, W, Ru, Rh or Ir, nor of an exchange between centres, a silylation, an addition to an oxo or a transfer of O.", "In 47 random cases with a rate, most of them small, a separate search from other random starts gave one over ten times higher in 1 (2%), by 300,000 times, and over ten times lower in 2.", "DFT refines only the potential's lowest saddle for a stage, unless that fails. "], "molecules": {"CuCl": {"spin": "singlet", "reacting_bonds": ["Cu–Cl 2.08 Å, order 0.94"], "charges_e": ["Cu +0.42"], "dipole_D": 5.57, "symmetry_number": 1}, "Si2Cl6": {"spin": "singlet", "reacting_bonds": ["Si–Si 2.31 Å, order 0.90"], "charges_e": ["Si +0.24"], "dipole_D": 0.0, "symmetry_number": 6}, "Cu(SiCl3)": {"spin": "singlet", "reacting_bonds": ["Cu–Si 2.23 Å, order 1.04"], "charges_e": ["Cu +0.30"], "dipole_D": 5.52, "symmetry_number": 3}, "SiCl4": {"spin": "singlet", "reacting_bonds": ["Si–Cl 2.02 Å, order 1.25"], "charges_e": ["Si +0.34"], "dipole_D": 0.01, "symmetry_number": 12}}, "reaction_enthalpy_at_298_K_kJ_mol": {"ωB97M-V": -42.5, "PW6B95-D3(BJ)": -41.4, "PBE0-D3(BJ)": -37.1, "r²SCAN-D4": -49.7, "CCSD(T)": -38.0, "range": "12.6 kJ/mol, 30% of their mean size", "signs": "agree"}, "of_which_zero_point_kJ_mol": 0.6, "reaction_entropy_at_298_K_J_mol_K": 9.3, "ωB97M-V_reaction_free_energy_at_1_bar_kJ_mol": {"100 °C": -46.6, "200 °C": -48.6, "300 °C": -50.6, "400 °C": -52.8}, "paths": [{"whole_spin": "singlet", "tries": 216, "path": "The lowest found. A lower one may exist.", "stages": [{"saddle_between": "the reactants' complex and the products' complex, by descents in DFT", "imaginary_mode_cm-1": "96i", "enthalpy_over_the_free_reactants_at_298_K_kJ_mol": {"ωB97M-V": -0.7, "PW6B95-D3(BJ)": -12.8, "PBE0-D3(BJ)": -13.9, "r²SCAN-D4": -61.1, "CCSD(T)": -15.0, "range": "60.4 kJ/mol, 292% of their mean size", "signs": "too near zero to tell"}, "of_which_zero_point_kJ_mol": 2.3, "entropy_at_298_K_J_mol_K": -162.0, "parting": ["Cu–Cl 2.12 Å, order 0.80", "Si–Si 3.41 Å, order 0.11"], "forming": ["Cu–Si 2.23 Å, order 0.83", "Si–Cl 2.58 Å, order 0.39"], "other_bonds_between_the_two": ["Cu–Si 2.29 Å, order 0.59"], "charge_on_the_first_reactants_atoms_e": 0.14, "structure_Å": "Cu 0.00 0.00 0.00; Cl -0.47 0.53 -1.99; Cl -2.39 -2.34 0.84; Si -2.08 -0.83 -0.50; Cl -3.26 0.73 -0.03; Cl -2.64 -1.73 -2.23; Si 0.04 -0.54 2.16; Cl 1.64 0.71 2.57; Cl -1.50 0.04 3.37; Cl 0.60 -2.42 2.69"}], "lowest_complexes_found": [{"what": "the products' complex", "enthalpy_over_the_free_reactants_at_298_K_kJ_mol": {"ωB97M-V": -94.0, "PW6B95-D3(BJ)": -94.6, "PBE0-D3(BJ)": -91.5, "r²SCAN-D4": -114.0, "range": "22.5 kJ/mol, 23% of their mean size", "signs": "agree"}, "entropy_at_298_K_J_mol_K": -133.0, "parting": ["Cu–Cl 3.28 Å, order 0.02", "Si–Si 4.58 Å, order 0.00"], "forming": ["Cu–Si 2.24 Å, order 1.00", "Si–Cl 2.00 Å, order 1.32"], "other_bonds_between_the_two": ["Cu–Cl 2.31 Å, order 0.40"], "charge_on_the_first_reactants_atoms_e": 0.17}, {"what": "the reactants' complex", "enthalpy_over_the_free_reactants_at_298_K_kJ_mol": {"ωB97M-V": -76.3, "PW6B95-D3(BJ)": -82.2, "PBE0-D3(BJ)": -84.0, "r²SCAN-D4": -102.8, "range": "26.5 kJ/mol, 31% of their mean size", "signs": "agree"}, "entropy_at_298_K_J_mol_K": -131.2, "parting": ["Cu–Cl 2.10 Å, order 0.96", "Si–Si 2.31 Å, order 0.89"], "forming": ["Cu–Si 3.05 Å, order 0.06", "Si–Cl 5.06 Å, order 0.00"], "other_bonds_between_the_two": ["Cu–Cl 2.23 Å, order 0.48"], "charge_on_the_first_reactants_atoms_e": -0.22}]}], "rates": {"°C": [100, 200, 300, 400], "log10_rate_constant_cm3_per_molecule_and_s": {"ωB97M-V": [-14.8, -14.7, -14.6, -14.5], "PW6B95-D3(BJ)": [-13.1, -13.4, -13.5, -13.6], "PBE0-D3(BJ)": [-13.0, -13.3, -13.4, -13.5], "r²SCAN-D4": [-9.6, -9.5, -9.6, -10.0], "CCSD(T)": [-12.8, -13.1, -13.3, -13.4], "range": [5.2, 5.2, 5.0, 4.5]}, "ωB97M-V_log10_chance_per_collision": [-5.2, -5.2, -5.1, -5.0], "ωB97M-V_limited_at_300_°C_by": "a saddle", "ωB97M-V_tunnelling_factor_at_the_highest_saddle": [1.0, 1.0, 1.0, 1.0]}, "doubts": ["Some of these results are doubtful; see the notes after them."], "notes_on_the_results": {"doubts": ["Its highest saddle lies below the free reactants in electronic energy, where transition-state theory overstates the rate. No barrier was sought on the way into the complex before it."]}, "run_times": ["search over shapes, conformers and spins, with the learned potential OrbMol-v2, 4 runs (2 to 8 atoms): 8 to 23 s each on 4 vCPUs (AMD EPYC, Intel Xeon).", "ωB97X-D3(BJ) relaxations and vibrations, and single points in four functionals, in PySCF, 2 runs (2 to 5 atoms): 22 to 493 s each on 16 vCPUs (AMD EPYC, Intel Xeon).", "ωB97X-D3(BJ) relaxations and vibrations, and single points in four functionals, in PySCF, 2 runs (5 to 8 atoms): 105 to 576 s each on 8 vCPUs (AMD EPYC).", "search for a reaction's path, with the learned potential OrbMol-v2, 2 runs (10 atoms): 245 to 256 s each on 16 vCPUs (AMD EPYC, Intel Xeon).", "ωB97X-D3(BJ) saddle search and vibrations, and single points in four functionals, in PySCF (10 atoms): 3,445 s on 16 vCPUs (Intel Xeon).", "ωB97X-D3(BJ) relaxation of a complex, its vibrations, and single points in four functionals, in PySCF, 2 runs (10 atoms): 1,482 to 3,586 s each on 16 vCPUs (AMD EPYC).", "CCSD(T) in a triple-zeta basis, and MP2 in that and a quadruple-zeta one, in PySCF (10 atoms): 4,740 s on 32 vCPUs (AMD EPYC).", "CCSD(T) in a triple-zeta basis, and MP2 in that and a quadruple-zeta one, in PySCF (2 atoms): 59 s on 4 vCPUs (AMD EPYC).", "CCSD(T) in a triple-zeta basis, and MP2 in that and a quadruple-zeta one, in PySCF (8 atoms): 1,452 s on 16 vCPUs (AMD EPYC).", "CCSD(T) in a triple-zeta basis, and MP2 in that and a quadruple-zeta one, in PySCF, 2 runs (5 atoms): 164 to 452 s each on 8 vCPUs (AMD EPYC)."]}